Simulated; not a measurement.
{"formula": "Cu4Al", "space_group": "P2_1/m", "property": "plasma frequency and Fermi velocity", "method": {"name": "r²SCAN", "program": "The DFT code and BoltzTraP2 26.3.1", "known_error": "In our tests on 28 metals, its plasma frequencies missed the measured ones by 13% in the median and were mostly too high, most of all in the magnets Fe and FeSn, at 1.7 and 2.6 times the measured."}, "notes": ["BoltzTraP2 interpolated the bands from 3641 irreducible k-points. The sums over the Fermi surface are at 300 K, without spin–orbit coupling. The plasma frequency is Drude's, unscreened. All electrons are taken to have one mean free path λ, which isn't calculated. Correlations that make electrons heavier are left out."], "structure": {"cell": {"a": 4.434, "b": 4.19, "c": 6.798, "beta": 109.36}, "sites": [["Cu", "2e", 0.0351, 0.25, 0.4019], ["Cu", "2e", 0.2291, 0.25, 0.7989], ["Cu", "2e", 0.6336, 0.25, 0.6018], ["Cu", "2e", 0.8344, 0.25, 1.0007], ["Al", "2e", 0.4353, 0.25, 0.2025]], "relaxed_in": "r²SCAN", "starting_structure": "a guess, made by putting other elements into another crystal's structure, and relaxing or resizing it with learned potentials"}, "values": {"plasma_frequency_eV": 7.6, "rms_fermi_velocity_1e5_m_per_s": 9.72, "resistivity_times_mean_free_path_1e-16_ohm_m2": 8.63, "lowest_plasma_frequency_eV": 6.44, "highest_plasma_frequency_eV": 8.95, "resistivity_times_mean_free_path_along_best_axis_1e-16_ohm_m2": 6.34, "resistivity_times_mean_free_path_along_worst_axis_1e-16_ohm_m2": 11.8}, "ground_state": {"method": "r²SCAN", "program": "dft", "energy_above_hull_meV_per_atom": 1, "magnetic_order": "none"}, "notes_on_the_results": {"notes": ["The plasma frequency is 8.95 eV along b, 7.21 at 7° from a and 6.44 at 7° from the normal to the ab plane, with a root mean square of 7.60. On their own k-mesh, these sums have 0.28 states per eV and atom at the Fermi level.", "The resistivity times λ is 6.34 × 10⁻¹⁶ Ω m² along b, 9.49 at 10° from a and 11.8 at 10° from the normal to the ab plane, with a harmonic mean of 8.63."]}, "run_times": {"this_property": ["r²SCAN single point with band energies, 12 runs (10 atoms, 378 k-points): from 10 s (bands at 185 k-points) to 20 s (bands at 728 k-points) on 16 vCPUs (AMD EPYC), summing to 3.2 min.", "BoltzTraP2, band interpolation and Boltzmann transport, 3 runs (10 atoms, 7 bands): from 11 s (456 irreducible k-points) to 21 s (1,292 irreducible k-points) on 4 vCPUs (Intel Xeon), summing to 46 s.", "BoltzTraP2, band interpolation and Boltzmann transport (10 atoms, 7 bands, 3,641 irreducible k-points): 38 s on 32 vCPUs (AMD EPYC).", "Together these used 74 vCPU-minutes."]}}